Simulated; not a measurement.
{"formula": "Ba(AsF3)(AsF6)2", "space_group": "P2_12_12_1", "property": "effective masses", "method": {"name": "r²SCAN without spin–orbit coupling or phonons, as the bare bands' conductivity masses, averaged over each edge's carriers at 300 K", "program": "The DFT code and BoltzTraP2 26.3.1"}, "notes": ["A carrier's mass is the harmonic mean over directions.", "The distance to the next band is the least at one k-point, among the states within 0.1 eV of the edge.", "A density-of-states mass gives the effective density of states at 300 K, and can lie under the conductivity mass where a band isn't parabolic.", "Values are capped at 50 mₑ. A heavier mass is only rough, and the interpolation's noise can make it far too light.", "The remaining notes are on the crystal's structure and ground state.", "The gap of a halide in r²SCAN is typically 25 to 35% too narrow, by our tests."], "caution": "Some of these results are doubtful; see the notes after them.", "values": {"electron_mass_mₑ": 3.4, "electron_masses_by_direction_mₑ": {"along b": 2.2, "along c": 3.3, "along a": 8.7}, "electron_density_of_states_mass_mₑ": 3.7, "effective_density_of_conduction_states_at_300_K_per_cm3": 1.7e+20, "conduction_bottom_at": "Γ", "distance_to_the_next_conduction_band_eV": 0.0, "hole_mass_mₑ": 12, "hole_masses_by_direction_mₑ": {"along b": 4.3, "along a": "over 50", "along c": "over 50"}, "hole_density_of_states_mass_mₑ": 11, "effective_density_of_valence_states_at_300_K_per_cm3": 8.8e+20, "valence_top_at": "Γ", "distance_to_the_next_valence_band_eV": 0.0}, "structure": {"cell": {"a": 11.075, "b": 10.444, "c": 10.471}, "sites": [["Ba", "4a", 0.1056, 0.2658, 0.3724], ["As", "4a", 0.022, 0.717, 0.7313], ["As", "4a", 0.1598, 0.0007, 0.0832], ["As", "4a", 0.1646, 0.4598, 0.0758], ["F", "4a", 0.0134, 0.5534, 0.7338], ["F", "4a", 0.0344, 0.9382, 0.0014], ["F", "4a", 0.0522, 0.5781, 0.0663], ["F", "4a", 0.0776, 0.2344, 0.6395], ["F", "4a", 0.0604, 0.0809, 0.1871], ["F", "4a", 0.0561, 0.348, 0.1252], ["F", "4a", 0.1604, 0.1288, 0.9809], ["F", "4a", 0.1412, 0.4201, 0.9198], ["F", "4a", 0.148, 0.7229, 0.8343], ["F", "4a", 0.2225, 0.6549, 0.5898], ["F", "4a", 0.2209, 0.9401, 0.6705], ["F", "4a", 0.1493, 0.8655, 0.1802], ["F", "4a", 0.1842, 0.4959, 0.2372], ["F", "4a", 0.2285, 0.425, 0.534], ["F", "4a", 0.2416, 0.0816, 0.4816]], "relaxed_in": "r²SCAN", "starting_structure": "a guess, made by putting other elements into another crystal's structure, and relaxing or resizing it with learned potentials"}, "ground_state": {"method": "r²SCAN", "program": "dft", "energy_above_hull_meV_per_atom": 0, "magnetic_order": "none"}, "notes_on_the_results": {"notes": ["Holes, whose edge lies at Γ: 4.31 mₑ along b, 110 along a and 120 along c, with a harmonic mean of 12.0. Their density-of-states mass, with all bands and valleys, is 10.7 mₑ. At the edge's own wavevector, the next band lies 0.03 eV lower. Among the states within 0.1 eV of the edge, that vertical distance falls to zero.", "The remaining notes are on the crystal's structure and ground state.", "The crystal's relaxation moved far from the starting structure."], "on_the_method": {"known_error": "We have no test on bands as narrow as its electrons' and holes', whose masses depend strongly on the functional, and whose real carriers often hop as small polarons."}}, "run_times": {"this_property": ["r²SCAN single point with band energies, 8 runs (76 atoms, 8 k-points): from 20 s (bands at 2 k-points) to 6.5 min (bands at 160 k-points) on 16 vCPUs, summing to 32 min.", "BoltzTraP2, band interpolation and Boltzmann transport (76 atoms, 12 bands, 179 irreducible k-points): 3 s on 4 vCPUs (Intel Xeon).", "Together these used 8.6 vCPU-hours."]}}